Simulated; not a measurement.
{"material": "P4₂/mnm GeO₂(100) on Fm-3m Li₂Se(110)", "family": "junctions of semiconductors and insulators", "design": {"substrate": "Li2Se", "film": "GeO2", "fit": 1}, "method": "One abrupt interface between two stoichiometric slabs in vacuum, at 0 K, with the film strained to the substrate. Indices are on the axes of each space group's standard setting. Each crystal was relaxed beforehand in r²SCAN+rVV10 in VASP. The learned potential PET-MAD ranked its faces and endings, and with D3 chose the arrangement, and but for magnetic metals and some other magnets set the film's thinning and inner displacements and each slab's far face, which DFT holds as they are. r²SCAN+rVV10 in our DFT code (PAW, 480 eV, dipole correction) relaxed up to 6 Å on each side of the interface, and the same atoms of each slab alone, for up to three pairs of endings. The values are those of the pair with the highest work of separation less the cost of its two cuts, which is the potential's less what the bare slabs gain in DFT. Band edges are those of the unstrained bulk crystals in HSE06, plus any spin–orbit shift from r²SCAN in VASP, lined up by the atoms' potentials in each slab's middle, and followed to the interface along any field there.", "check_against_measurements": {"summary": "The valence offsets were compared with published measurements on 103 pairs, whatever face was measured, and the conduction offsets on 40, many of them derived from measured gaps. They were 0.91 and 0.93 eV off (root mean square). Half of the valence offsets were within 0.38 eV, but 19 missed by over 1 eV, and the worst by 3.9 eV. Sorted afterwards, those with a face that is said to be made neutral by a partly filled plane, or with a warning of a field, did no better than predicting no change, and those with a gap of over 6 eV were about 1.2 eV off. The work and the dipole are unchecked. About a fifth of the library was added after this comparison: most of its magnets, ordered alloys and semimetals, every crystal of over 24 atoms, and those with Pr, Nd or a noble gas.", "properties": {"valence offset": {"bar": "missed, with a mean error in a change of 0.92 eV, against a bar of 0.35 and 1.76 for predicting no change", "least_change_taken_as_resolved": "0.95 eV"}, "conduction offset": {"bar": "missed, with a mean error in a change of 0.70 eV, against a bar of 0.35 and 1.42 for predicting no change", "least_change_taken_as_resolved": "0.95 eV"}}}, "known_limit": "Our DFT code often warns that a k-mesh, which is shifted off Γ, lacks the crystal's symmetry. For 107 bulk crystals with that warning, the HSE06 gaps were within 0.1 eV of VASP's. Its effect on the slabs is untested.", "warnings": ["Nothing tests how far the two crystals would react in time, or whether this interface could be grown. Other faces, endings or oxygen contents can give very different values."], "substrate": {"formula": "Li2Se", "space_group": "Fm-3m", "lattice_lengths_A": [5.954, 5.954, 5.954], "face": "(110)", "cells_in_the_ending": 1, "outer_planes_before_relaxing": "Li₂Se, Li₂Se at 2.1 Å", "on_the_relaxed_bare_face": "each element's outermost atom lies at a depth of 0.0 Å for Se and 0.1 Å for Li", "hse06_gap_eV": 3.68, "r2scan_rvv10_gap_without_spin_orbit_coupling_eV": 3.4, "spin_orbit_coupling_included": true, "bare_ionisation_energy_eV": 5.78, "bare_electron_affinity_eV": 2.1}, "film": {"formula": "GeO2", "space_group": "P4_2/mnm", "lattice_lengths_A": [4.4, 4.4, 2.875], "face": "(100)", "cells_in_the_ending": 1, "outer_planes_before_relaxing": "O, Ge at 0.9 Å, O at 1.7 Å, O at 2.2 Å", "on_the_relaxed_bare_face": "each element's outermost atom lies at a depth of 0.0 Å for O and 1.0 Å for Ge", "note": "The lattice lengths are the unstrained crystal's, and the bare levels the strained film's.", "hse06_gap_eV": 3.75, "r2scan_rvv10_gap_without_spin_orbit_coupling_eV": 2.51, "spin_orbit_coupling_included": true, "bare_ionisation_energy_eV": 9.43, "bare_electron_affinity_eV": 5.68}, "fit": "2 cells of GeO₂(100) on 1 of Li₂Se(110), with [010] along [1-10], in 25.1 Å² and 75 atoms; the film is strained by +3.5% and −4.3% in the plane and +0.6% along its normal", "values": {"valence_offset_eV": -1.5, "conduction_offset_eV": -1.43, "work_of_separation_J_per_m2": 1.15, "shortest_distance_across_A": 1.83, "interface_dipole_eV": 2.15, "alignment": "staggered (type II), with the lower conduction edge in GeO₂ and the higher valence edge in Li₂Se"}, "standard_errors": {}, "definitions": {"valence_offset_eV": "The film's valence edge less the substrate's.", "conduction_offset_eV": "The film's conduction edge less the substrate's.", "work_of_separation_J_per_m2": "The energy to part the interface into two relaxed slabs, with the film still strained.", "shortest_distance_across_A": "The shortest distance between an atom of the substrate and one of the film.", "interface_dipole_eV": "How far joining raises the film's levels against the substrate's, from where a common vacuum level puts them."}, "search": ["the learned potential PET-MAD, with D3's dispersion, relaxed 32 placings, and has a work of separation of 1.15 J/m² for this one", "Li₂Se ends, before relaxing and in one cell of its face, in Li₂Se, Li₂Se at 2.1 Å", "GeO₂ ends, before relaxing and in one cell of its face, in O, Ge at 0.9 Å, O at 1.7 Å, O at 2.2 Å"], "other_endings": [], "bonding": "shortest distance across 1.83 Å (O–Li, the film's atom first); contacts within 1.17 times their covalent radii and 0.7 Å of both atoms' shortest: O–Li 8.0 per nm² at 1.83 Å, Ge–Se 4.0 per nm² at 2.69 Å", "structure": {"cell_A": [[4.21, 0.0, 0.0], [0.0, 5.954, 0.0], [0.0, 0.0, 50.4]], "symbols": "Li Li Se Li Li Se Li Li Se Li Li Se Li Li Se Li Li Se Li Li Se Li Li Se Li Li Se O Ge O O Ge O O Ge O O Ge O O Ge O O Ge O O Ge O O Ge O O Ge O O Ge O O Ge O O Ge O O Ge O O Ge O O Ge O O Ge O", "substrate_atoms": 27, "positions_from_the_learned_potential_A": [[2.11, 1.32, 7.42], [2.11, 4.63, 7.41], [0.0, 5.95, 7.31], [0.0, 4.49, 9.4], [4.21, 1.46, 9.39], [2.11, 2.98, 9.36], [2.11, 1.49, 11.49], [2.11, 4.47, 11.49], [0.0, 5.95, 11.51], [0.0, 4.47, 13.59], [0.0, 1.49, 13.59], [2.1, 2.98, 13.59], [2.1, 1.49, 15.69], [2.1, 4.47, 15.69], [0.0, 0.0, 15.69], [0.0, 4.47, 17.8], [0.0, 1.49, 17.8], [2.1, 2.98, 17.8], [2.1, 1.48, 19.89], [2.11, 4.48, 19.89], [0.0, 5.95, 19.88], [4.2, 4.44, 21.99], [4.2, 1.52, 21.98], [2.1, 2.98, 21.94], [2.12, 1.43, 23.99], [2.12, 4.53, 23.99], [0.06, 5.95, 24.01], [0.46, 5.95, 43.09], [0.99, 1.48, 42.14], [2.06, 0.0, 41.36], [4.09, 1.49, 40.7], [3.18, 5.95, 39.9], [2.33, 1.49, 39.08], [0.22, 0.0, 38.52], [1.07, 1.49, 37.69], [1.91, 0.0, 36.85], [4.02, 1.49, 36.33], [3.18, 5.95, 35.48], [2.34, 1.49, 34.64], [0.23, 5.95, 34.12], [1.07, 1.49, 33.27], [1.91, 0.0, 32.42], [4.02, 1.49, 31.9], [3.18, 5.95, 31.06], [2.32, 1.48, 30.23], [0.21, 0.0, 29.64], [1.09, 1.47, 28.85], [2.0, 0.0, 27.99], [4.16, 1.51, 27.37], [3.16, 5.95, 26.5], [2.4, 1.6, 25.78], [0.46, 2.97, 43.09], [0.99, 4.46, 42.14], [2.06, 2.98, 41.36], [4.09, 4.47, 40.7], [3.18, 2.98, 39.9], [2.33, 4.47, 39.08], [0.22, 2.98, 38.52], [1.07, 4.46, 37.69], [1.91, 2.98, 36.85], [4.02, 4.47, 36.33], [3.18, 2.98, 35.48], [2.34, 4.46, 34.64], [0.23, 2.97, 34.12], [1.07, 4.46, 33.27], [1.91, 2.98, 32.42], [4.02, 4.47, 31.9], [3.18, 2.98, 31.06], [2.32, 4.48, 30.23], [0.2, 2.98, 29.66], [1.08, 4.48, 28.85], [1.98, 2.98, 28.13], [4.16, 4.45, 27.37], [3.09, 2.98, 26.75], [2.4, 4.35, 25.78]], "relaxed_positions_A": [[2.11, 1.32, 7.42], [2.11, 4.63, 7.41], [0.0, 5.95, 7.31], [0.0, 4.49, 9.4], [4.21, 1.46, 9.39], [2.11, 2.98, 9.36], [2.11, 1.49, 11.49], [2.11, 4.47, 11.49], [0.0, 5.95, 11.51], [0.0, 4.47, 13.59], [0.0, 1.49, 13.59], [2.1, 2.98, 13.59], [2.1, 1.49, 15.69], [2.1, 4.47, 15.69], [0.0, 0.0, 15.69], [0.0, 4.47, 17.8], [0.0, 1.49, 17.8], [2.1, 2.98, 17.8], [2.1, 1.48, 19.89], [2.1, 4.47, 19.89], [0.0, 5.95, 19.91], [4.2, 4.44, 21.99], [4.2, 1.52, 21.99], [2.1, 2.98, 21.98], [2.11, 1.44, 24.01], [2.11, 4.51, 24.01], [0.06, 5.95, 24.06], [0.47, 5.95, 43.1], [0.99, 1.48, 42.15], [2.06, 0.0, 41.37], [4.1, 1.49, 40.71], [3.19, 5.95, 39.92], [2.33, 1.49, 39.09], [0.23, 0.0, 38.54], [1.08, 1.49, 37.71], [1.92, 0.0, 36.86], [4.02, 1.49, 36.34], [3.18, 5.95, 35.5], [2.35, 1.49, 34.65], [0.24, 5.95, 34.13], [1.08, 1.49, 33.28], [1.92, 0.0, 32.44], [4.02, 1.49, 31.92], [3.18, 5.95, 31.07], [2.33, 1.48, 30.25], [0.22, 0.0, 29.67], [1.09, 1.47, 28.86], [2.0, 0.0, 28.01], [4.16, 1.51, 27.39], [3.16, 5.95, 26.52], [2.39, 1.6, 25.81], [0.47, 2.97, 43.1], [0.99, 4.46, 42.15], [2.06, 2.98, 41.37], [4.1, 4.46, 40.71], [3.19, 2.98, 39.92], [2.33, 4.47, 39.09], [0.23, 2.98, 38.54], [1.08, 4.46, 37.71], [1.92, 2.98, 36.86], [4.02, 4.47, 36.34], [3.18, 2.98, 35.5], [2.35, 4.46, 34.65], [0.24, 2.97, 34.13], [1.08, 4.46, 33.28], [1.92, 2.98, 32.44], [4.02, 4.47, 31.92], [3.18, 2.98, 31.07], [2.32, 4.48, 30.25], [0.21, 2.98, 29.68], [1.09, 4.48, 28.86], [1.99, 2.98, 28.16], [4.16, 4.45, 27.39], [3.09, 2.98, 26.76], [2.39, 4.36, 25.81]], "largest_force_eV_per_A": 0.058}, "run_times": ["structure search with the learned potential PET-MAD and D3 (75 atoms): 221 s on 16 vCPUs (AMD EPYC).", "r²SCAN+rVV10 potentials and edges of a bulk crystal in our DFT code, 2 runs (3 to 6 atoms): 4 to 9 s each on 16 vCPUs (AMD EPYC).", "HSE06 band edges of a bulk crystal in our DFT code, 2 runs (3 to 6 atoms): 5 s each on 16 vCPUs (AMD EPYC).", "r²SCAN+rVV10 relaxation of a slab in our DFT code, 3 runs (27 to 75 atoms): 17 to 117 s each on 16 vCPUs (AMD EPYC).", "r²SCAN+rVV10 single point of a slab in our DFT code, 3 runs (27 to 75 atoms): 10 to 42 s each on 16 vCPUs (AMD EPYC)."]}